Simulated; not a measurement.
{"reaction": "NbH2F3 + BH3 → NbH3F2 + BH2F", "what": "Exchange of ligands in the gas: F on Nb changes places with H on the B of BH3.", "about": "One reaction of two uncharged molecules in the gas. The first is a precursor for atomic layer or chemical vapour deposition, a fragment of one or the product of its earlier exchanges, and the other a co-reactant, etchant, by-product or radical that it may meet. Such reactions run where doses overlap, and are only analogues of those on a surface. The reaction was listed by rule, so the same pair may react faster in another way, and its molecules may never have been made. Each is taken as a monomer, though some, such as BH3 and many of Al's, dimerise. Formulas show which atoms are joined, and no multiple bonds.", "method": {"program": "PySCF 2.15.1, in Gaussian basis sets with density fitting. Elements beyond Kr have scalar-relativistic core potentials, and lighter ones no relativity.", "search": "The learned potential OrbMol-v2 searched each molecule's shapes, conformers and spins. It sought the path from random guesses with the bonds half made, and by drawing the free molecules together, and followed each saddle down on both sides. Isomers of one complex are taken to interconvert freely.", "structures": "The lowest few forms of each molecule and the lowest path's saddles were relaxed in ωB97X-D3(BJ), in def2-TZVP with def2-SVP on C and H. So were that path's intermediates, and the reactants' complex and the deepest one where the potential binds them by over 34 kJ/mol, in one whole spin. That functional also gave the harmonic vibrations (by finite differences), the dipoles, the Mayer bond orders and the Hirshfeld charges, whose free atoms are spherical, spin-restricted Hartree–Fock ones.", "energies": "Single points on those structures in def2-TZVPD, with no counterpoise correction. ωB97M-V is the main method, and each molecule has the spin that is lowest in it. Open shells are unrestricted, and so is a singlet saddle, pair's complex or molecule with a partly filled d shell, where ωB97X-D3(BJ) finds that lower. Those states were tested for stability only in that functional, from which the others start. The d⁰ molecules of Cr, Ru and Os were tested too, unless a doubt says otherwise, but are taken as open shells only where all four functionals prefer that by 8 kJ/mol or more, since exact exchange favours it. Other singlet molecules are restricted and untested. r²SCAN has no exact exchange, and usually puts barriers too low. Spin–orbit coupling is left out, but for the levels of free O, OH and halogen atoms, which are from separate first-order PBE0 runs in our DFT code.", "CCSD(T)": "On restricted Hartree–Fock orbitals with a frozen core, in def2-TZVPP, plus MP2's change on going to def2-QZVPP. It isn't extrapolated to a complete basis. Transition metals' outer s and p shells, and the d shells of Ga to Br and In to I, are correlated in these valence bases with no counterpoise correction, which overbinds their saddles and complexes (by up to 26 kJ/mol, or 39%, in a few tests in MP2).", "thermal_terms": "Ideal gases at 1 bar, of rigid rotors with unscaled harmonic vibrations, each in one conformer. The entropy of modes under about 100 cm⁻¹ is damped by Grimme's formula. All the methods share these terms.", "rates": "Transition-state theory from the free reactants over each saddle, with Eckart's tunnelling. That is in series with their meeting, as hard spheres 5 Å across, and with the products' parting, by detailed balance with such a meeting (or for a single product, with its falling apart at kT/h). They're forward rates, in the limit of high pressure, with any complex in a steady state. An error of 10 kJ/mol changes one eightfold at 300 °C. The shared entropies' error can be tenfold too, and isn't in the spread."}, "known_errors": ["Against measurements on small molecules, ωB97M-V missed three of our five marks. Its reaction enthalpies are off by 7 kJ/mol on average (8%) in 27 cases with no transition metal, which passed, and by 20 (24%) in 14 with one, which missed. Its 16 rates of abstraction are off threefold on average, which passed. Its 12 other rates are off twentyfold, and their changes between like cases by 106%, which missed. The worst are its only two of transition metals: Ti(NMe2)4 with NH3 is ten million times too slow, for no known reason, and Fe(CO)4 with H2, which changes spin, 20,000 times too fast. Its 20 activation energies are off by 7 kJ/mol (42%), which missed. In that order CCSD(T), which lacks that Ti case, is off by 6%, 16%, elevenfold, eightfold and 21%. Four more cases have no calculated rate. Nearly all the rates are of silanes and germanes, and none is of Mo, W, Ru, Rh or Ir, nor of an exchange between centres, a silylation, an addition to an oxo or a transfer of O.", "In 47 random cases with a rate, most of them small, a separate search from other random starts gave one over ten times higher in 1 (2%), by 300,000 times, and over ten times lower in 2.", "DFT refines only the potential's lowest saddle for a stage, unless that fails. "], "molecules": {"NbH2F3": {"spin": "singlet", "reacting_bonds": ["Nb–F 1.86 Å, order 0.97"], "charges_e": ["Nb +0.95"], "dipole_D": 0.02, "symmetry_number": 2}, "BH3": {"spin": "singlet", "reacting_bonds": ["B–H 1.20 Å, order 0.98"], "charges_e": ["B +0.18"], "dipole_D": 0.0, "symmetry_number": 6}, "NbH3F2": {"spin": "singlet", "reacting_bonds": ["Nb–H 1.71 Å, order 0.95"], "charges_e": ["Nb +0.81"], "dipole_D": 0.91, "symmetry_number": 2}, "BH2F": {"spin": "singlet", "reacting_bonds": ["B–F 1.32 Å, order 1.21"], "charges_e": ["B +0.26"], "dipole_D": 0.79, "symmetry_number": 2}}, "reaction_enthalpy_at_298_K_kJ_mol": {"ωB97M-V": -27.1, "PW6B95-D3(BJ)": -25.9, "PBE0-D3(BJ)": -27.0, "r²SCAN-D4": -7.5, "CCSD(T)": -30.5, "range": "23.0 kJ/mol, 97% of their mean size", "signs": "agree"}, "of_which_zero_point_kJ_mol": 1.2, "reaction_entropy_at_298_K_J_mol_K": 13.8, "ωB97M-V_reaction_free_energy_at_1_bar_kJ_mol": {"100 °C": -32.2, "200 °C": -33.5, "300 °C": -34.8, "400 °C": -36.0}, "paths": [{"whole_spin": "singlet", "tries": 64, "path": "The lowest found. A lower one may exist.", "stages": [{"no_barrier": "On the potential the free reactants can fall together into the products' complex with no barrier. ωB97X-D3(BJ) single points at 15 places on that approach, from +1 to -67 kJ/mol over those molecules in their lowest spins, show none over 4 kJ/mol, though one between two of them wouldn't show, and that functional and basis tend to bind more than ωB97M-V does."}], "lowest_complexes_found": [{"what": "the reactants' complex", "enthalpy_over_the_free_reactants_at_298_K_kJ_mol": {"ωB97M-V": -173.0, "PW6B95-D3(BJ)": -189.7, "PBE0-D3(BJ)": -195.3, "r²SCAN-D4": -195.1, "range": "22.3 kJ/mol, 12% of their mean size", "signs": "agree"}, "entropy_at_298_K_J_mol_K": -158.4, "parting": ["Nb–F 1.85 Å, order 0.95", "B–H 1.26 Å, order 0.67"], "forming": ["Nb–H 2.02 Å, order 0.27", "B–F 3.06 Å, order 0.00"], "other_bonds_between_the_two": ["Nb–B 2.23 Å, order 0.65", "Nb–H 2.02 Å, order 0.27", "H–B 1.26 Å, order 0.70"], "charge_on_the_first_reactants_atoms_e": 0.12}]}], "rates": {"no_saddle": "The methods enter only by the reaction's free energy, so their agreement says nothing of the rate's error.", "°C": [100, 200, 300, 400], "log10_rate_constant_cm3_per_molecule_and_s": {"hard spheres": [-9.2, -9.2, -9.1, -9.1]}, "ωB97M-V_log10_chance_per_collision": [0.0, 0.0, 0.0, 0.0], "ωB97M-V_limited_at_300_°C_by": "the reactants' meeting, so this is only a ceiling, and the need to line up can make the real rate far lower"}, "doubts": ["Some of these results are doubtful; see the notes after them."], "notes_on_the_results": {"doubts": ["At 100 °C and 1 bar a complex's free energy in ωB97M-V is 82 kJ/mol under both the free reactants' and the products'. So once collisions have cooled it the pair can be held there, and the products may come far more slowly than this rate, which counts only free reactants."]}, "run_times": ["search over shapes, conformers and spins, with the learned potential OrbMol-v2, 4 runs (4 to 6 atoms): 12 to 58 s each on 4 vCPUs (AMD EPYC, Intel Xeon).", "ωB97X-D3(BJ) relaxations and vibrations, and single points in four functionals, in PySCF, 3 runs (6 atoms): 70 to 255 s each on 8 vCPUs (AMD EPYC).", "search for forms with the ligands in other places, with the learned potential OrbMol-v2, 2 runs (6 atoms): 23 to 39 s each on 4 vCPUs (AMD EPYC).", "ωB97X-D3(BJ) relaxations and vibrations, and single points in four functionals, in PySCF, 3 runs (4 to 6 atoms): 14 to 86 s each on 4 vCPUs (AMD EPYC).", "search for a reaction's path, with the learned potential OrbMol-v2 (10 atoms): 205 s on 16 vCPUs (Intel Xeon).", "ωB97X-D3(BJ) single points along a path, in PySCF (10 atoms): 81 s on 8 vCPUs (AMD EPYC).", "ωB97X-D3(BJ) relaxation of a complex, its vibrations, and single points in four functionals, in PySCF (10 atoms): 294 s on 8 vCPUs (AMD EPYC).", "CCSD(T) in a triple-zeta basis, and MP2 in that and a quadruple-zeta one, in PySCF (6 atoms): 192 s on 8 vCPUs (AMD EPYC).", "CCSD(T) in a triple-zeta basis, and MP2 in that and a quadruple-zeta one, in PySCF, 3 runs (4 to 6 atoms): 5 to 108 s each on 4 vCPUs (AMD EPYC)."]}